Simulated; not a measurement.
{"material": "Cc BiScO₃(010) on F-43m BAs(110)", "family": "junctions of semiconductors and insulators", "design": {"substrate": "BAs", "film": "BiScO3", "fit": 1}, "method": "One abrupt interface between two stoichiometric slabs in vacuum, at 0 K, with the film strained to the substrate. Indices are on the axes of each space group's standard setting. Each crystal was relaxed beforehand in r²SCAN+rVV10 in VASP. The learned potential PET-MAD ranked its faces and endings, and with D3 chose the arrangement, and but for magnetic metals and some other magnets set the film's thinning and inner displacements and each slab's far face, which DFT holds as they are. r²SCAN+rVV10 in our DFT code (PAW, 480 eV, dipole correction) relaxed up to 6 Å on each side of the interface, and the same atoms of each slab alone, for up to three pairs of endings. The values are those of the pair with the highest work of separation less the cost of its two cuts, which is the potential's less what the bare slabs gain in DFT. That pair's bare film is then compared, by its shape, with a table, made once beforehand, of the substrates that this library's calculations relaxed for the same cut of its face. Here the most like of them lies clearly above the lowest in a cell that tiles this one, of those with no more paired anions. So the film is also started from that lowest slab, strained to fit, and relaxed and run in the same way as the search's. It ends 0.12 J/m² lower, so the work of separation, the film's bare levels and the dipole are that film's. The field that carries the film's band edges to the interface in the joined cell is still fitted with the search's own film. Band edges are those of the unstrained bulk crystals in HSE06, plus any spin–orbit shift, lined up by the atoms' potentials in each slab's middle, and followed to the interface along any field there. The spin–orbit shifts of BiScO₃ are HSE06's own, on that build. They're how far the whole zone's edges move, against the mean potential, when the coupling is turned on. The spin–orbit shifts of BAs are from r²SCAN in VASP.", "check_against_measurements": {"summary": "The valence offsets were compared with published measurements on 103 pairs, whatever face was measured, and the conduction offsets on 40, many of them derived from measured gaps. They were 0.91 and 0.93 eV off (root mean square). Half of the valence offsets were within 0.38 eV, but 19 missed by over 1 eV, and the worst by 3.9 eV. Sorted afterwards, those with a face that is said to be made neutral by a partly filled plane, or with a warning of a field, did no better than predicting no change, and those with a gap of over 6 eV were about 1.2 eV off. The work and the dipole are unchecked. About a fifth of the library was added after this comparison: most of its magnets, ordered alloys and semimetals, every crystal of over 24 atoms, and those with Pr, Nd or a noble gas.", "properties": {"valence offset": {"bar": "missed, with a mean error in a change of 0.92 eV, against a bar of 0.35 and 1.76 for predicting no change", "least_change_taken_as_resolved": "0.95 eV"}, "conduction offset": {"bar": "missed, with a mean error in a change of 0.70 eV, against a bar of 0.35 and 1.42 for predicting no change", "least_change_taken_as_resolved": "0.95 eV"}}}, "known_limit": "Our DFT code often warns that a k-mesh, which is shifted off Γ, lacks the crystal's symmetry. For 107 bulk crystals with that warning, the HSE06 gaps were within 0.1 eV of VASP's. Its effect on the slabs is untested.", "warnings": ["Nothing tests how far the two crystals would react in time, or whether this interface could be grown. Other faces, endings or oxygen contents can give very different values."], "caution": "Some of these results are doubtful; see the notes after them.", "substrate": {"formula": "BAs", "space_group": "F-43m", "lattice_lengths_A": [4.78, 4.78, 4.78], "face": "(110)", "cells_in_the_ending": 1, "outer_planes_before_relaxing": "BAs, BAs at 1.7 Å", "on_the_relaxed_bare_face": "each element's outermost atom lies at a depth of 0.0 Å for As and 0.5 Å for B", "hse06_gap_eV": 1.75, "r2scan_rvv10_gap_without_spin_orbit_coupling_eV": 1.34, "spin_orbit_coupling_included": true, "bare_ionisation_energy_eV": 5.45, "bare_electron_affinity_eV": 3.7}, "film": {"formula": "BiScO3", "space_group": "Cc", "lattice_lengths_A": [9.855, 5.791, 10.05], "face": "(010)", "cells_in_the_ending": 1, "outer_planes_before_relaxing": "O₄, Bi₂O₂ at 0.9 Å, Sc₄ at 1.3 Å, Bi₂O₂ at 1.7 Å", "on_the_relaxed_bare_face": "each element's outermost atom lies at a depth of 0.0 Å for Bi, 0.5 Å for O and 1.4 Å for Sc", "note": "The lattice lengths are the unstrained crystal's, and the bare levels the strained film's.", "hse06_gap_eV": 3.52, "r2scan_rvv10_gap_without_spin_orbit_coupling_eV": 3.1, "spin_orbit_coupling_included": true, "bare_ionisation_energy_eV": 6.49, "bare_electron_affinity_eV": 2.97}, "fit": "1 cell of BiScO₃(010) on 6 of BAs(110), with [100] along [1-1-4], in 97.0 Å² and 308 atoms; the film is strained by +3.0% and +0.1% in the plane and −0.7% along its normal", "values": {"valence_offset_eV": -2.79, "conduction_offset_eV": -1.02, "work_of_separation_J_per_m2": 1.44, "shortest_distance_across_A": 1.38, "interface_dipole_eV": -1.75, "alignment": "staggered (type II), with the lower conduction edge in BiScO₃ and the higher valence edge in BAs"}, "standard_errors": {}, "definitions": {"valence_offset_eV": "The film's valence edge less the substrate's.", "conduction_offset_eV": "The film's conduction edge less the substrate's.", "work_of_separation_J_per_m2": "The energy to part the interface into two relaxed slabs, with the film still strained.", "shortest_distance_across_A": "The shortest distance between an atom of the substrate and one of the film.", "interface_dipole_eV": "How far joining raises the film's levels against the substrate's, from where a common vacuum level puts them."}, "search": ["the learned potential PET-MAD, with D3's dispersion, relaxed 32 placings, and has a work of separation of 1.66 J/m² for this one, against its own bare slabs", "BAs ends, before relaxing and in one cell of its face, in BAs, BAs at 1.7 Å", "BiScO₃ ends, before relaxing and in one cell of its face, in O₄, Bi₂O₂ at 0.9 Å, Sc₄ at 1.3 Å, Bi₂O₂ at 1.7 Å"], "other_endings": [], "bonding": "shortest distance across 1.38 Å (O–B, the film's atom first); contacts within 1.17 times their covalent radii and 0.7 Å of both atoms' shortest: O–B 3.1 per nm² at 1.38–1.45 Å, O–As 1.0 per nm² at 1.81 Å, Bi–B 1.0 per nm² at 2.50 Å, Sc–As 3.1 per nm² at 2.75–3.31 Å, Bi–As 4.1 per nm² at 2.75–3.11 Å", "structure": {"cell_A": [[3.38, 9.561, 0.0], [-10.141, 0.0, 0.0], [0.0, 0.0, 57.6]], "symbols": "B As B As B As B As B As B As B As B As B As B As B As B As B As B As B As B As B As B As B As B As B As B As B As B As B As B As B As B As B As B As B As B As B As B As B As B As B As B As B As B As B As B As B As B As B As B As B As B As B As B As B As B As B As B As B As B As B As B As B As B As B As B As B As B As B As B As B As B As B As B As B As B As B As B As B As B As B As B As B As B As B As B As B As B As O O O O O O Bi Bi Sc Sc Sc Sc Bi Bi O O O O O O O O O O O O Bi Bi Sc Sc Sc Sc Bi Bi O O O O O O O O O O O O Bi Bi Sc Sc Sc Sc Bi Bi O O O O O O O O O O O O Bi Bi Sc Sc Sc Sc Bi Bi O O O O O O O O O O O O Bi Bi Sc Sc Sc Sc Bi Bi O O O O O O O O O O O O Bi Bi Sc Sc Sc Sc Bi Bi O O O O O O O O O O O O Bi Bi Sc Sc Sc Sc Bi Bi O O O O O O", "substrate_atoms": 168, "positions_from_the_learned_potential_A": [[-5.07, 2.12, 7.68], [-6.76, 1.12, 7.15], [-6.76, 4.78, 8.98], [-5.07, 3.61, 8.99], [-5.07, 2.38, 10.7], [-6.76, 1.19, 10.68], [-6.76, 0.0, 12.37], [-5.07, 3.59, 12.37], [-5.07, 2.39, 14.06], [-6.76, 1.2, 14.06], [-6.76, 0.0, 15.75], [-5.07, 3.59, 15.75], [-5.07, 2.39, 17.44], [-6.76, 1.2, 17.44], [-6.76, 4.78, 19.13], [-5.07, 3.59, 19.13], [-5.07, 2.39, 20.82], [-6.76, 1.2, 20.82], [-6.76, 0.0, 22.51], [-5.07, 3.59, 22.51], [-5.07, 2.39, 24.2], [-6.76, 1.2, 24.2], [-6.76, 0.01, 25.91], [-5.08, 3.58, 25.88], [-5.05, 2.35, 27.54], [-6.76, 1.19, 27.61], [-3.5, 9.55, 29.35], [-4.92, 3.63, 29.1], [-5.07, 6.9, 7.68], [-6.76, 5.9, 7.15], [-6.76, 9.56, 8.98], [-5.07, 8.39, 8.99], [-5.07, 7.16, 10.7], [-6.76, 5.97, 10.68], [-6.76, 4.78, 12.37], [-5.07, 8.37, 12.37], [-5.07, 7.17, 14.06], [-6.76, 5.98, 14.06], [-6.76, 4.78, 15.75], [-5.07, 8.37, 15.75], [-5.07, 7.17, 17.44], [-6.76, 5.98, 17.44], [3.38, 9.56, 19.13], [-5.07, 8.37, 19.13], [-5.07, 7.17, 20.82], [-6.76, 5.98, 20.82], [-6.76, 4.78, 22.51], [-5.07, 8.37, 22.51], [-5.07, 7.17, 24.2], [-6.76, 5.98, 24.2], [-6.77, 4.77, 25.92], [-5.07, 8.37, 25.87], [-5.09, 7.12, 27.49], [-6.75, 5.93, 27.64], [-6.64, 4.75, 29.45], [-5.18, 8.31, 29.13], [-1.69, 2.12, 7.68], [-3.38, 1.12, 7.15], [-3.38, 4.78, 8.98], [-1.69, 3.61, 8.99], [-1.69, 2.38, 10.7], [-3.38, 1.19, 10.68], [-3.38, 0.0, 12.37], [-1.69, 3.59, 12.37], [-1.69, 2.39, 14.06], [-3.38, 1.2, 14.06], [-3.38, 0.0, 15.75], [-1.69, 3.59, 15.75], [-1.69, 2.39, 17.44], [-3.38, 1.2, 17.44], [-3.38, 4.78, 19.13], [-1.69, 3.59, 19.13], [-1.69, 2.39, 20.82], [-3.38, 1.2, 20.82], [-3.38, 0.0, 22.51], [-1.69, 3.59, 22.51], [-1.69, 2.39, 24.2], [-3.38, 1.2, 24.2], [0.01, 9.56, 25.91], [-1.7, 3.58, 25.88], [-1.72, 2.4, 27.59], [-3.39, 1.17, 27.64], [-0.12, 9.45, 29.24], [-1.64, 3.63, 29.27], [-1.69, 6.9, 7.68], [-3.38, 5.9, 7.15], [-3.38, 9.56, 8.98], [-1.69, 8.39, 8.99], [-1.69, 7.16, 10.7], [-3.38, 5.97, 10.68], [-3.38, 4.78, 12.37], [-1.69, 8.37, 12.37], [-1.69, 7.17, 14.06], [-3.38, 5.98, 14.06], [-3.38, 4.78, 15.75], [-1.69, 8.37, 15.75], [-1.69, 7.17, 17.44], [-3.38, 5.98, 17.44], [-3.38, 9.56, 19.13], [-1.69, 8.37, 19.13], [-1.69, 7.17, 20.82], [-3.38, 5.98, 20.82], [-3.38, 4.78, 22.51], [-1.69, 8.37, 22.51], [-1.69, 7.17, 24.2], [-3.38, 5.98, 24.2], [-3.38, 4.76, 25.86], [-1.68, 8.38, 25.88], [-1.72, 7.16, 27.53], [-3.39, 5.99, 27.48], [-3.27, 4.99, 29.28], [-1.8, 8.23, 29.26], [-8.45, 2.12, 7.68], [-0.0, 1.12, 7.15], [-0.0, 4.78, 8.98], [-8.45, 3.61, 8.99], [-8.45, 2.38, 10.7], [0.0, 1.19, 10.68], [0.0, 0.0, 12.37], [-8.45, 3.59, 12.37], [-8.45, 2.39, 14.06], [0.0, 1.2, 14.06], [0.0, 0.0, 15.75], [-8.45, 3.59, 15.75], [-8.45, 2.39, 17.44], [-0.0, 1.2, 17.44], [-0.0, 4.78, 19.13], [-8.45, 3.59, 19.13], [-8.45, 2.39, 20.82], [-0.0, 1.2, 20.82], [0.0, 0.0, 22.51], [-8.45, 3.59, 22.51], [-8.45, 2.39, 24.2], [-0.0, 1.2, 24.2], [-10.14, 0.0, 25.88], [-8.45, 3.58, 25.89], [-8.42, 2.4, 27.6], [-0.01, 1.27, 27.57], [3.28, 9.34, 28.86], [-8.42, 3.52, 29.38], [1.69, 6.9, 7.68], [-0.0, 5.9, 7.15], [-0.0, 9.56, 8.98], [1.69, 8.39, 8.99], [1.69, 7.16, 10.7], [0.0, 5.97, 10.68], [-0.0, 4.78, 12.37], [1.69, 8.37, 12.37], [1.69, 7.17, 14.06], [-0.0, 5.98, 14.06], [-0.0, 4.78, 15.75], [1.69, 8.37, 15.75], [1.69, 7.17, 17.44], [-0.0, 5.98, 17.44], [-0.0, 9.56, 19.13], [1.69, 8.37, 19.13], [1.69, 7.17, 20.82], [-0.0, 5.98, 20.82], [-0.0, 4.78, 22.51], [1.69, 8.37, 22.51], [1.69, 7.17, 24.2], [-0.0, 5.98, 24.2], [-0.0, 4.77, 25.88], [1.7, 8.36, 25.9], [1.71, 7.14, 27.59], [0.01, 6.01, 27.56], [0.07, 4.54, 28.91], [1.62, 8.34, 29.32], [0.45, 2.18, 50.45], [2.03, 7.28, 50.39], [-0.4, 5.26, 50.06], [-2.45, 0.92, 50.09], [-3.4, 4.79, 49.53], [-6.59, 2.49, 49.27], [-1.38, 2.65, 49.61], [1.6, 5.48, 49.56], [-5.03, 3.91, 48.89], [-8.49, 1.66, 49.03], [-1.88, 6.0, 48.97], [1.43, 8.78, 49.24], [-5.27, 0.63, 48.81], [-5.2, 7.57, 48.7], [-0.6, 7.89, 48.74], [-6.72, 9.41, 48.64], [-5.89, 5.41, 47.91], [-7.41, 0.03, 48.25], [-4.23, 2.39, 47.87], [-3.28, 7.09, 47.74], [1.73, 6.77, 47.66], [0.46, 2.37, 47.53], [-2.28, 0.01, 47.22], [-1.0, 5.37, 47.27], [-5.14, 0.08, 46.67], [-5.64, 7.88, 46.59], [-0.11, 7.43, 46.71], [-0.21, 0.33, 46.56], [-3.5, 8.59, 46.29], [-6.92, 6.14, 46.26], [-3.49, 1.43, 46.2], [-0.14, 3.86, 46.16], [-3.5, 5.16, 45.9], [-6.82, 2.54, 45.81], [-2.1, 3.01, 45.83], [-8.27, 4.55, 45.8], [-7.53, 0.61, 45.02], [-5.53, 5.21, 45.0], [-2.86, 7.07, 44.99], [-4.86, 2.4, 44.95], [0.21, 2.4, 44.62], [2.21, 7.08, 44.58], [-0.46, 5.21, 44.57], [-2.46, 0.61, 44.55], [-3.21, 4.61, 43.73], [-7.19, 3.06, 43.72], [-1.77, 2.55, 43.71], [1.54, 5.15, 43.7], [-5.19, 3.84, 43.37], [-8.57, 1.44, 43.35], [-1.81, 6.22, 43.34], [1.57, 8.62, 43.32], [-5.22, 0.37, 42.99], [-5.15, 7.33, 42.98], [-0.42, 7.84, 42.97], [-6.59, 9.39, 42.97], [-5.84, 5.39, 42.15], [-7.22, 0.43, 42.12], [-4.55, 2.29, 42.12], [-3.17, 7.18, 42.08], [1.9, 7.18, 41.74], [0.52, 2.29, 41.7], [-2.15, 0.43, 41.69], [-0.77, 5.39, 41.67], [-1.52, 9.39, 40.85], [-5.49, 7.84, 40.85], [-0.08, 7.33, 40.84], [-0.15, 0.37, 40.82], [-3.5, 8.62, 40.5], [-6.88, 6.22, 40.48], [-3.5, 1.44, 40.46], [-0.12, 3.84, 40.44], [-3.53, 5.15, 40.12], [-6.84, 2.55, 40.11], [-2.11, 3.06, 40.09], [-8.28, 4.61, 40.09], [-7.53, 0.61, 39.27], [-5.53, 5.21, 39.25], [-2.86, 7.07, 39.24], [-4.86, 2.4, 39.2], [0.21, 2.4, 38.87], [2.21, 7.08, 38.83], [-0.46, 5.21, 38.82], [-2.46, 0.61, 38.8], [-3.21, 4.61, 37.97], [-7.19, 3.06, 37.97], [-1.77, 2.55, 37.96], [1.54, 5.15, 37.95], [-5.19, 3.84, 37.62], [-8.57, 1.44, 37.6], [-1.81, 6.22, 37.59], [1.57, 8.62, 37.57], [-5.22, 0.37, 37.24], [-5.15, 7.33, 37.23], [-0.42, 7.84, 37.22], [-6.59, 9.39, 37.22], [-5.84, 5.39, 36.4], [-7.22, 0.43, 36.37], [-4.55, 2.29, 36.37], [-3.17, 7.18, 36.32], [1.93, 7.27, 35.94], [0.58, 2.28, 35.91], [-2.17, 0.37, 35.9], [-0.83, 5.4, 35.87], [-1.52, 9.37, 35.11], [-5.5, 7.87, 35.11], [-0.09, 7.37, 35.1], [-0.13, 0.31, 35.1], [-3.49, 8.6, 34.75], [-6.92, 6.2, 34.75], [-3.45, 1.45, 34.7], [-0.14, 3.81, 34.76], [-3.53, 5.17, 34.49], [-6.81, 2.43, 34.52], [-2.02, 2.96, 34.48], [-8.44, 4.78, 34.39], [-7.55, 0.61, 33.6], [-5.53, 5.26, 33.61], [-2.94, 7.07, 33.45], [-4.89, 2.39, 33.55], [0.43, 2.69, 32.87], [-7.55, 7.04, 32.87], [-0.77, 4.95, 32.75], [-2.63, 0.62, 32.9], [-3.31, 4.49, 32.48], [-7.18, 3.07, 32.44], [-1.74, 2.91, 32.2], [1.46, 4.75, 32.21], [-5.27, 3.86, 32.1], [-8.43, 1.31, 31.9], [-1.89, 6.41, 31.84], [1.61, 8.55, 32.03], [-4.54, 0.34, 31.47], [-5.56, 7.31, 31.7], [-0.25, 7.72, 32.01], [-6.49, 9.38, 31.84], [-6.41, 5.3, 30.76], [-7.03, 0.63, 30.57], [-4.69, 2.65, 30.61], [-3.23, 5.87, 30.33]], "relaxed_positions_A": [[-5.07, 2.12, 7.68], [-6.76, 1.12, 7.15], [-6.76, 4.78, 8.98], [-5.07, 3.61, 8.99], [-5.07, 2.38, 10.7], [-6.76, 1.19, 10.68], [-6.76, 0.0, 12.37], [-5.07, 3.59, 12.37], [-5.07, 2.39, 14.06], [-6.76, 1.2, 14.06], [-6.76, 0.0, 15.75], [-5.07, 3.59, 15.75], [-5.07, 2.39, 17.44], [-6.76, 1.2, 17.44], [-6.76, 4.78, 19.13], [-5.07, 3.59, 19.13], [-5.07, 2.39, 20.82], [-6.76, 1.2, 20.82], [-6.76, 0.0, 22.51], [-5.07, 3.59, 22.51], [-5.07, 2.39, 24.2], [-6.76, 1.2, 24.2], [-6.76, 0.01, 25.91], [-5.07, 3.58, 25.88], [-5.05, 2.37, 27.56], [-6.77, 1.2, 27.63], [-3.49, 9.56, 29.38], [-4.91, 3.64, 29.14], [-5.07, 6.9, 7.68], [-6.76, 5.9, 7.15], [-6.76, 9.56, 8.98], [-5.07, 8.39, 8.99], [-5.07, 7.16, 10.7], [-6.76, 5.97, 10.68], [-6.76, 4.78, 12.37], [-5.07, 8.37, 12.37], [-5.07, 7.17, 14.06], [-6.76, 5.98, 14.06], [-6.76, 4.78, 15.75], [-5.07, 8.37, 15.75], [-5.07, 7.17, 17.44], [-6.76, 5.98, 17.44], [3.38, 9.56, 19.13], [-5.07, 8.37, 19.13], [-5.07, 7.17, 20.82], [-6.76, 5.98, 20.82], [-6.76, 4.78, 22.51], [-5.07, 8.37, 22.51], [-5.07, 7.17, 24.2], [-6.76, 5.98, 24.2], [-6.76, 4.76, 25.91], [-5.07, 8.37, 25.87], [-5.09, 7.12, 27.48], [-6.75, 5.92, 27.64], [-6.63, 4.74, 29.48], [-5.17, 8.32, 29.13], [-1.69, 2.12, 7.68], [-3.38, 1.12, 7.15], [-3.38, 4.78, 8.98], [-1.69, 3.61, 8.99], [-1.69, 2.38, 10.7], [-3.38, 1.19, 10.68], [-3.38, 0.0, 12.37], [-1.69, 3.59, 12.37], [-1.69, 2.39, 14.06], [-3.38, 1.2, 14.06], [-3.38, 0.0, 15.75], [-1.69, 3.59, 15.75], [-1.69, 2.39, 17.44], [-3.38, 1.2, 17.44], [-3.38, 4.78, 19.13], [-1.69, 3.59, 19.13], [-1.69, 2.39, 20.82], [-3.38, 1.2, 20.82], [-3.38, 0.0, 22.51], [-1.69, 3.59, 22.51], [-1.69, 2.39, 24.2], [-3.38, 1.2, 24.2], [0.01, 9.57, 25.92], [-1.7, 3.59, 25.89], [-1.71, 2.4, 27.59], [-3.38, 1.18, 27.66], [-0.09, 9.47, 29.27], [-1.64, 3.64, 29.31], [-1.69, 6.9, 7.68], [-3.38, 5.9, 7.15], [-3.38, 9.56, 8.98], [-1.69, 8.39, 8.99], [-1.69, 7.16, 10.7], [-3.38, 5.97, 10.68], [-3.38, 4.78, 12.37], [-1.69, 8.37, 12.37], [-1.69, 7.17, 14.06], [-3.38, 5.98, 14.06], [-3.38, 4.78, 15.75], [-1.69, 8.37, 15.75], [-1.69, 7.17, 17.44], [-3.38, 5.98, 17.44], [-3.38, 9.56, 19.13], [-1.69, 8.37, 19.13], [-1.69, 7.17, 20.82], [-3.38, 5.98, 20.82], [-3.38, 4.78, 22.51], [-1.69, 8.37, 22.51], [-1.69, 7.17, 24.2], [-3.38, 5.98, 24.2], [-3.39, 4.77, 25.86], [-1.68, 8.38, 25.89], [-1.7, 7.15, 27.54], [-3.37, 5.98, 27.5], [-3.28, 5.0, 29.32], [-1.79, 8.27, 29.27], [-8.45, 2.12, 7.68], [-0.0, 1.12, 7.15], [-0.0, 4.78, 8.98], [-8.45, 3.61, 8.99], [-8.45, 2.38, 10.7], [0.0, 1.19, 10.68], [0.0, 0.0, 12.37], [-8.45, 3.59, 12.37], [-8.45, 2.39, 14.06], [0.0, 1.2, 14.06], [0.0, 0.0, 15.75], [-8.45, 3.59, 15.75], [-8.45, 2.39, 17.44], [0.0, 1.2, 17.44], [0.0, 4.78, 19.13], [-8.45, 3.59, 19.13], [-8.45, 2.39, 20.82], [0.0, 1.2, 20.82], [0.0, 0.0, 22.51], [-8.45, 3.59, 22.51], [-8.45, 2.39, 24.2], [0.0, 1.2, 24.2], [-10.14, -0.0, 25.87], [-8.45, 3.58, 25.9], [-8.44, 2.4, 27.59], [-0.02, 1.26, 27.56], [3.28, 9.33, 28.86], [-8.42, 3.5, 29.42], [1.69, 6.9, 7.68], [-0.0, 5.9, 7.15], [-0.0, 9.56, 8.98], [1.69, 8.39, 8.99], [1.69, 7.16, 10.7], [0.0, 5.97, 10.68], [0.0, 4.78, 12.37], [1.69, 8.37, 12.37], [1.69, 7.17, 14.06], [0.0, 5.98, 14.06], [0.0, 4.78, 15.75], [1.69, 8.37, 15.75], [1.69, 7.17, 17.44], [0.0, 5.98, 17.44], [0.0, 9.56, 19.13], [1.69, 8.37, 19.13], [1.69, 7.17, 20.82], [0.0, 5.98, 20.82], [0.0, 4.78, 22.51], [1.69, 8.37, 22.51], [1.69, 7.17, 24.2], [0.0, 5.98, 24.2], [0.0, 4.76, 25.87], [1.7, 8.36, 25.9], [1.73, 7.15, 27.58], [0.02, 6.01, 27.56], [0.08, 4.54, 28.91], [1.62, 8.32, 29.33], [0.43, 2.19, 50.49], [2.01, 7.28, 50.43], [-0.42, 5.27, 50.1], [-2.47, 0.93, 50.13], [-3.42, 4.8, 49.58], [-6.62, 2.5, 49.31], [-1.4, 2.66, 49.65], [1.57, 5.49, 49.61], [-5.05, 3.91, 48.93], [-8.51, 1.67, 49.07], [-1.9, 6.01, 49.01], [1.41, 8.79, 49.28], [-5.3, 0.63, 48.85], [-5.22, 7.58, 48.74], [-0.62, 7.89, 48.78], [-6.74, 9.42, 48.68], [-5.91, 5.42, 47.95], [-7.44, 0.04, 48.3], [-4.25, 2.4, 47.91], [-3.3, 7.1, 47.78], [1.71, 6.78, 47.7], [0.44, 2.38, 47.57], [-2.3, 0.02, 47.26], [-1.02, 5.38, 47.31], [-5.16, 0.09, 46.71], [-5.66, 7.89, 46.63], [-0.13, 7.43, 46.75], [-0.23, 0.34, 46.6], [-3.52, 8.6, 46.33], [-6.94, 6.14, 46.3], [-3.52, 1.44, 46.24], [-0.16, 3.87, 46.21], [-3.52, 5.17, 45.94], [-6.84, 2.54, 45.85], [-2.12, 3.02, 45.87], [-8.29, 4.56, 45.84], [-7.56, 0.62, 45.06], [-5.56, 5.22, 45.04], [-2.88, 7.08, 45.03], [-4.88, 2.41, 44.99], [0.19, 2.41, 44.66], [2.19, 7.08, 44.62], [-0.49, 5.22, 44.61], [-2.49, 0.62, 44.59], [-3.23, 4.62, 43.77], [-7.21, 3.07, 43.76], [-1.79, 2.56, 43.75], [1.52, 5.16, 43.74], [-5.21, 3.85, 43.42], [-8.59, 1.45, 43.39], [-1.83, 6.23, 43.38], [1.55, 8.63, 43.36], [-5.24, 0.38, 43.04], [-5.17, 7.34, 43.02], [-0.45, 7.85, 43.01], [-6.61, 9.4, 43.01], [-5.87, 5.4, 42.19], [-7.25, 0.44, 42.16], [-4.57, 2.3, 42.16], [-3.19, 7.19, 42.12], [1.88, 7.19, 41.78], [0.5, 2.3, 41.74], [-2.18, 0.44, 41.74], [-0.8, 5.4, 41.71], [-1.54, 9.4, 40.89], [-5.52, 7.85, 40.89], [-0.1, 7.34, 40.88], [-0.17, 0.38, 40.86], [-3.52, 8.63, 40.54], [-6.9, 6.23, 40.52], [-3.52, 1.45, 40.5], [-0.14, 3.85, 40.48], [-3.55, 5.16, 40.16], [-6.86, 2.56, 40.15], [-2.14, 3.07, 40.14], [-8.3, 4.62, 40.13], [-7.56, 0.62, 39.31], [-5.56, 5.22, 39.29], [-2.88, 7.08, 39.28], [-4.88, 2.41, 39.24], [0.19, 2.41, 38.91], [2.19, 7.08, 38.87], [-0.49, 5.22, 38.86], [-2.49, 0.62, 38.84], [-3.23, 4.62, 38.02], [-7.21, 3.07, 38.01], [-1.79, 2.56, 38.0], [1.52, 5.16, 37.99], [-5.21, 3.85, 37.66], [-8.59, 1.45, 37.64], [-1.83, 6.23, 37.63], [1.55, 8.63, 37.61], [-5.24, 0.38, 37.28], [-5.17, 7.34, 37.27], [-0.45, 7.85, 37.26], [-6.61, 9.4, 37.26], [-5.87, 5.4, 36.44], [-7.25, 0.44, 36.41], [-4.57, 2.3, 36.41], [-3.19, 7.19, 36.37], [1.9, 7.31, 35.96], [0.55, 2.29, 35.95], [-2.17, 0.45, 36.03], [-0.85, 5.41, 35.92], [-1.53, 9.37, 35.18], [-5.51, 7.88, 35.16], [-0.13, 7.37, 35.12], [-0.18, 0.34, 35.14], [-3.51, 8.6, 34.78], [-6.92, 6.23, 34.76], [-3.46, 1.45, 34.75], [-0.17, 3.81, 34.76], [-3.53, 5.14, 34.52], [-6.83, 2.46, 34.53], [-2.04, 2.98, 34.55], [-8.47, 4.82, 34.41], [-7.55, 0.63, 33.64], [-5.54, 5.21, 33.69], [-2.9, 7.05, 33.54], [-4.9, 2.39, 33.59], [0.39, 2.67, 32.93], [-7.52, 7.02, 32.89], [-0.79, 4.92, 32.79], [-2.58, 0.49, 33.11], [-3.31, 4.48, 32.51], [-7.21, 3.1, 32.48], [-1.76, 2.88, 32.21], [1.45, 4.8, 32.24], [-5.28, 3.85, 32.13], [-8.43, 1.32, 31.91], [-1.9, 6.4, 31.87], [1.63, 8.54, 32.07], [-4.51, 0.28, 31.52], [-5.54, 7.31, 31.66], [-0.22, 7.65, 32.06], [-6.49, 9.38, 31.85], [-6.43, 5.31, 30.8], [-7.02, 0.63, 30.61], [-4.7, 2.64, 30.64], [-3.23, 5.88, 30.38]], "largest_force_eV_per_A": 0.072}, "notes_on_the_results": {"warnings": ["The joined cell has rearranged, moving an atom of O in BiScO₃ by 1.3 Å, and another search could end elsewhere.", "The crystals have begun to react or mix, and the values include that. These atoms have lost at least half of their shortest bonds to their own crystal, and are bonded to the other: 1 O of BiScO₃ (from Bi to B).", "Alone, the slab of BiScO₃ has rearranged, moving an atom of Bi by 1.7 Å. Its bare levels are that slab's, and the work is measured against it.", "The joined cell is the search's own, and wasn't started again from the lower bare film, so it may not be the lowest. A lower one would have a higher work, and could have another line-up and dipole.", "The comparison with measurements had each search's own bare slabs and joined cell, so it doesn't test a work that is found this way.", "The comparison with measurements had no search of the whole zone, and took every spin–orbit shift from r²SCAN, so it doesn't test how the edges of BiScO₃ are found here."]}, "run_times": ["structure search with the learned potential PET-MAD and D3 (308 atoms): 921 s on 16 vCPUs (AMD EPYC).", "r²SCAN+rVV10 potentials and edges of a bulk crystal in our DFT code, 2 runs (2 to 20 atoms): 4 to 12 s each on 16 vCPUs (AMD EPYC).", "HSE06 band edges of a bulk crystal in our DFT code (2 atoms): 8 s on 16 vCPUs (Intel Xeon).", "HSE06 band edges of a bulk crystal in our DFT code (20 atoms): 8 s on 60 vCPUs (AMD EPYC).", "r²SCAN+rVV10 relaxation of a slab in our DFT code, 3 runs (140 to 308 atoms): 191 to 4,120 s each on 16 vCPUs (Intel Xeon).", "r²SCAN+rVV10 single point of a slab in our DFT code, 3 runs (140 to 308 atoms): 109 to 341 s each on 16 vCPUs (Intel Xeon).", "r²SCAN+rVV10 relaxation of the film that starts from the table's slab in our DFT code (140 atoms): 422 s on 16 vCPUs (Intel Xeon).", "r²SCAN+rVV10 single point of the film that starts from the table's slab in our DFT code (140 atoms): 49 s on 16 vCPUs (Intel Xeon).", "HSE06 band edges of BAs, at listed points and over the zone, in our DFT code (2 atoms): 9 s on 16 vCPUs (AMD EPYC).", "HSE06 band edges of BiScO₃, at listed points and over the zone, in our DFT code (20 atoms): 48 s on 16 vCPUs (Intel Xeon).", "HSE06 band edges of BiScO₃ over the zone, without and with spin–orbit coupling, each started from r²SCAN, in our DFT code (20 atoms): 552 s on 16 vCPUs (Intel Xeon)."]}